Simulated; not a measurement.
{"material": "amorphous Si₆₄Al₃₁Sc₅ oxide", "family": "silicate, aluminate and oxynitride glasses", "design": {"Al": 31, "Mg": 0, "Sr": 0, "La": 0, "Y": 0, "Sc": 5, "Ta": 0, "Ti": 0, "nitrogen": 0}, "nominal_atomic_percent": {"Si": 22.7, "Al": 10.99, "Sc": 1.77, "O": 64.54}, "method": "One small cell of this glass, which a learned potential quenched from the melt. r²SCAN in the DFT code relaxed the atoms without spin, in a cell whose volume the potential had set, and HSE06 was run on the result. A gap lies between a cell's highest filled and lowest empty levels at Γ, so tail and defect states count. The formation energy is from the elements' crystals and O₂ and N₂ molecules, with no correction. The quench is many orders of magnitude faster than any real melt's, and the glass has no hydrogen or pores, so a deposited film may be denser or lighter. This composition may crystallise or unmix when it is really melted.", "check_against_measurements": "None of these values has been checked against measurements.", "atoms_in_the_cell": {"Al": 9, "O": 51, "Sc": 1, "Si": 18}, "shows_crystalline_order": false, "formation_energy_ev_per_atom": -3.007, "r2scan_gap_ev": 4.339, "hse06_gap_ev": 5.826, "relaxation": {"converged": true, "steps": 8, "energy_change_ev": -0.089, "largest_force_left_ev_per_angstrom": 0.04}, "structure_from_the_learned_potential": {"cubic_cell_side_angstrom": 10.358, "positions_angstrom": {"Al": [[9.725, 9.494, 1.599], [9.869, 1.133, 9.352], [3.558, 3.999, 7.521], [6.079, 3.185, 5.769], [5.995, 6.12, 4.161], [2.215, 5.215, 1.964], [7.375, 5.22, 1.382], [4.805, 7.207, 1.346], [3.844, 10.171, 1.575]], "O": [[5.02, 6.886, 10.043], [2.784, 8.656, 5.843], [4.7, 5.155, 8.033], [0.223, 9.493, 5.749], [1.185, 8.932, 8.044], [7.592, 3.75, 6.21], [6.961, 3.544, 1.222], [8.079, 5.742, 10.19], [8.523, 1.78, 10.188], [6.825, 6.758, 8.139], [2.831, 4.422, 5.821], [8.05, 8.977, 1.625], [6.665, 0.906, 1.488], [0.586, 8.348, 2.099], [9.697, 4.882, 5.071], [9.007, 5.534, 7.461], [3.404, 4.962, 3.165], [4.69, 2.774, 6.8], [9.745, 3.085, 3.175], [6.033, 2.19, 9.565], [9.363, 1.332, 5.049], [8.465, 5.337, 2.721], [4.045, 1.098, 0.481], [0.931, 6.955, 6.343], [3.438, 2.827, 9.042], [4.537, 0.617, 8.149], [9.619, 0.763, 7.676], [0.875, 2.183, 9.592], [3.221, 0.883, 5.805], [0.762, 5.323, 2.864], [2.101, 4.221, 0.553], [9.202, 7.742, 8.779], [5.243, 9.588, 5.988], [3.455, 0.16, 3.21], [6.673, 9.868, 3.714], [1.387, 1.668, 4.075], [4.858, 7.273, 4.815], [9.879, 0.571, 2.518], [6.077, 1.35, 5.634], [1.063, 7.406, 10.128], [1.81, 4.3, 8.192], [7.946, 9.81, 6.077], [10.135, 9.804, 10.145], [5.297, 8.984, 1.677], [7.412, 6.211, 5.19], [2.947, 6.859, 1.579], [3.83, 2.583, 4.073], [2.703, 9.226, 0.745], [4.48, 7.66, 7.521], [5.348, 4.474, 4.751], [5.987, 6.219, 2.308]], "Sc": [[0.868, 5.12, 6.547]], "Si": [[4.31, 8.173, 6.011], [4.541, 1.633, 9.45], [6.748, 9.768, 2.082], [1.92, 3.367, 9.589], [9.427, 0.19, 6.206], [6.624, 10.16, 5.269], [8.272, 6.401, 8.746], [10.177, 1.619, 3.665], [1.296, 8.506, 6.465], [2.916, 1.244, 4.233], [9.759, 4.688, 3.362], [4.589, 1.067, 6.608], [5.233, 6.587, 8.491], [3.727, 4.136, 4.447], [1.794, 7.99, 1.122], [7.108, 2.146, 0.464], [8.3, 5.161, 5.984], [0.209, 8.462, 9.234]]}}, "structure_relaxed_by_dft": {"cubic_cell_side_angstrom": 10.358, "positions_angstrom": {"Al": [[9.719, 9.468, 1.63], [9.866, 1.116, 9.381], [3.547, 4.015, 7.518], [6.069, 3.196, 5.791], [6.006, 6.129, 4.158], [2.218, 5.207, 1.961], [7.402, 5.23, 1.38], [4.802, 7.209, 1.336], [3.848, 10.177, 1.55]], "O": [[5.037, 6.858, 10.042], [2.778, 8.65, 5.846], [4.704, 5.174, 7.985], [0.2, 9.449, 5.759], [1.2, 8.954, 8.062], [7.603, 3.719, 6.216], [6.974, 3.557, 1.232], [8.098, 5.772, 10.192], [8.532, 1.764, 10.238], [6.829, 6.753, 8.112], [2.834, 4.428, 5.791], [8.037, 8.963, 1.621], [6.63, 0.913, 1.497], [0.614, 8.352, 2.11], [9.701, 4.87, 5.092], [8.999, 5.523, 7.465], [3.435, 4.969, 3.145], [4.66, 2.78, 6.778], [9.708, 3.069, 3.188], [6.042, 2.189, 9.577], [9.39, 1.323, 5.087], [8.477, 5.352, 2.739], [4.013, 1.124, 0.471], [0.971, 6.945, 6.405], [3.452, 2.871, 9.045], [4.524, 0.643, 8.145], [9.597, 0.716, 7.703], [0.883, 2.175, 9.564], [3.199, 0.892, 5.781], [0.782, 5.28, 2.902], [2.066, 4.237, 0.536], [9.218, 7.748, 8.741], [5.22, 9.626, 5.991], [3.466, 0.152, 3.196], [6.678, 9.872, 3.713], [1.385, 1.657, 4.036], [4.875, 7.289, 4.829], [9.826, 0.547, 2.548], [6.061, 1.363, 5.624], [1.055, 7.4, 10.135], [1.801, 4.307, 8.168], [7.925, 9.812, 6.077], [10.149, 9.787, 10.171], [5.294, 8.988, 1.668], [7.402, 6.191, 5.21], [2.941, 6.853, 1.575], [3.821, 2.585, 4.03], [2.734, 9.207, 0.71], [4.484, 7.691, 7.537], [5.353, 4.473, 4.75], [5.995, 6.235, 2.311]], "Sc": [[0.9, 5.116, 6.504]], "Si": [[4.314, 8.188, 6.023], [4.536, 1.657, 9.451], [6.746, 9.77, 2.074], [1.908, 3.376, 9.571], [9.416, 0.165, 6.227], [6.614, 10.175, 5.259], [8.276, 6.418, 8.74], [10.161, 1.601, 3.674], [1.301, 8.516, 6.498], [2.92, 1.245, 4.204], [9.757, 4.669, 3.372], [4.58, 1.064, 6.588], [5.245, 6.596, 8.476], [3.738, 4.138, 4.428], [1.808, 7.992, 1.108], [7.107, 2.15, 0.481], [8.3, 5.143, 5.998], [0.216, 8.461, 9.243]]}}, "run_times": ["a learned potential's quench at 7 K/ps in LAMMPS, 4 melts to a run, 4 runs (398 to 403 atoms): 2,822 to 2,978 s each on 4 vCPUs (AMD EPYC).", "a learned potential's quench of 6 small cells in LAMMPS (79 atoms): 328 s on 4 vCPUs (AMD EPYC).", "r²SCAN relaxation, 6 runs (79 atoms): 25 to 68 s each on 16 vCPUs (Intel Xeon).", "r²SCAN single point, 6 runs (79 atoms): 7 to 12 s each on 16 vCPUs (Intel Xeon).", "HSE06 single point, 6 runs (79 atoms): 14 to 28 s each on 16 vCPUs (Intel Xeon)."]}